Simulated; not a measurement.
{"series": "Local modes of C_Al in wurtzite AlN, by charge", "what_changes": "the charge", "about": "These values are gathered from the members' own records, and the series may have further members that aren't given here. A pair of members is compared in the methods that have both. The methods disagree on it if two put it in opposite orders, each by more than any stated margin, and it's otherwise too close to tell if one is within that margin. Signs are counted likewise. A percentage is null where the mean size is within the margin. Agreement between methods doesn't show that they're right.", "quantities": [{"quantity": "the harmonic wavenumber of the highest local vibrational mode of the defect's light atoms and their neighbours, in cm⁻¹", "methods_and_checks": ["Plane-wave PAW DFT in VASP, by finite displacements, in cells of 64 to 224 sites. Each method relaxes the defect itself, on one fixed lattice. A mode counts as local only outside the host's phonon bands, so a defect with none may still vibrate faster than one whose mode lies in a gap between them. Another method's value is for the mode that is highest in r²SCAN, though it may not be that method's own highest. It's r²SCAN's value times their ratio, which may be from a smaller cell or fewer k-points. A small v is a vacancy. For modes of heavier atoms, r²SCAN passed a check against 45 measured lines in semiconductors, with none in an oxide. It found no mode for one. Its harmonic values of the rest were 2.0% off on average and 9% at worst, and its changes between defects in one host were 8% off, with the right sign in 269 of the 270 that were over 3%. HSE06 was about 2% off, and PBEsol and RPBE 3 to 4% too low."], "members": [{"member": "-1", "note": "In r²SCAN no such mode was found."}, {"member": "0", "note": "In r²SCAN it lies 8% above the host's phonon bands. The light atom with the largest share is C (66%), which is nearest to N at 1.49 Å and N at 1.50 Å.", "r²SCAN": 971.0, "HSE06": 1020.0, "PBEsol": 1002.0, "RPBE": 982.0}, {"member": "+1", "note": "In r²SCAN it lies in the gap between the host's phonon bands, from 577 to 623 cm⁻¹. It's mostly a motion of the atoms about the light ones.", "r²SCAN": 601.0, "RPBE": 610.0}, {"member": "+2", "note": "In r²SCAN it lies 22% above the host's phonon bands. The light atom with the largest share is C (70%), which is nearest to N at 1.41 Å and N at 1.42 Å.", "r²SCAN": 1093.0, "HSE06": 1134.0, "PBEsol": 1105.0, "RPBE": 1088.0}], "agreement": {"margin": 10.0, "all methods": {"on_each_member's_sign": {"agree": 3, "disagree": 0}, "on_each_pair's_order": {"agree": 3, "disagree": 0}}, "RPBE against r²SCAN": {"on_each_member's_sign": {"agree": 3, "disagree": 0}, "on_each_pair's_order": {"agree": 3, "disagree": 0}, "mean_difference": 5.0, "mean_absolute_difference_as_percent_of_the_mean_size": 0.9, "mean_absolute_difference_in_changes_between_members_as_percent_of_their_mean_size": 3.3}, "HSE06 against r²SCAN": {"on_each_member's_sign": {"agree": 2, "disagree": 0}, "on_each_pair's_order": {"agree": 1, "disagree": 0}, "mean_difference": 45.0, "mean_absolute_difference_as_percent_of_the_mean_size": 4.4, "mean_absolute_difference_in_changes_between_members_as_percent_of_their_mean_size": 6.6}, "PBEsol against r²SCAN": {"on_each_member's_sign": {"agree": 2, "disagree": 0}, "on_each_pair's_order": {"agree": 1, "disagree": 0}, "mean_difference": 21.5, "mean_absolute_difference_as_percent_of_the_mean_size": 2.1, "mean_absolute_difference_in_changes_between_members_as_percent_of_their_mean_size": 15.6}}}]}